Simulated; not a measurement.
{"formula": "Pt2TiGa", "space_group": "Pmmn", "property": "Bader charges", "method": {"name": "r²SCAN, with Bader's analysis of the density", "program": "our DFT code", "known_error": "In our tests on over 100 crystals, our DFT code's and VASP's mean charges of an element differed by 0.01 e in the median, and by about 0.3 e at most, in perchlorates, where our DFT code's match a calculation with all the electrons."}, "notes": ["A Bader charge is not an oxidation state: in a salt it's usually smaller, and in an alloy it also counts how the atoms share the space.", "Our own script averages the atoms' charges, and gives any maximum of the density on a bond between two like atoms of a non-metal or metalloid to those atoms.", "Electrons between the atoms, as in an electride, count as an atom's unless the density has a maximum there.", "The values leave out spin–orbit coupling."], "structure": {"origin_choice": 2, "cell": {"a": 4.621, "b": 5.512, "c": 4.715}, "sites": [["Pt", "4e", 0.25, 0.501, 0.1935], ["Ti", "2a", 0.25, 0.25, 0.688], ["Ga", "2b", 0.25, 0.75, 0.6976]], "relaxed_in": "r²SCAN", "starting_structure": "a guess, made by putting other elements into another crystal's structure, and relaxing or resizing it with learned potentials"}, "values": {"mean_charges_e": {"Pt": -1.05, "Ti": 1.59, "Ga": 0.52}, "mean_basin_volumes_Å3": {"Pt": 19.5, "Ti": 9.1, "Ga": 12.0}}, "ground_state": {"method": "r²SCAN", "program": "our DFT code", "energy_above_hull_meV_per_atom": 0, "magnetic_order": "none"}, "run_times": {"this_property": ["Our DFT code, r²SCAN single point with Bader charges (8 atoms, 784 k-points): 33 s on 4 vCPUs (AMD EPYC)."]}}